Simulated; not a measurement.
{"series": "Ordered monolayers: R = 1H,1H,2H,2H-perfluorohexyl; bare rutile TiO₂(110); 3.49 molecules per nm²", "what_changes": "the head", "about": "These values are gathered from the members' own records, and the series may have further members that aren't given here. A pair of members is compared in the methods that have both. The methods disagree on it if two put it in opposite orders, each by more than any stated margin, and it's otherwise too close to tell if one is within that margin. Signs are counted likewise. A percentage is null where the mean size is within the margin. Agreement between methods doesn't show that they're right.", "quantities": [{"quantity": "the energy of the equation, per molecule, in eV", "methods_and_checks": ["Plane-wave PAW DFT in VASP 6.6.1, at 0 K with no vibrations. rev-vdW-DF2 relaxed the structures, and r²SCAN+rVV10, optB88-vdW and BEEF-vdW are single points on those. These calculations missed our marks against measured monolayers, as their changes of work function are off by 69 to 87%, mostly too negative, and their energies are unchecked. A second, harder search of 55 random layers found a packing over 0.1 eV lower for 3 of them, by up to 0.3 eV (16%). It moved their changes of work function, which depend strongly on the packing, by about 0.14 eV (12%) on average, and by up to 1.6 eV."], "members": [{"member": "R–COOH → RCOO* + H*", "note": "Protons moved as it relaxed. In each cell the molecules have given 1 to the face, where by the equation they give 2. The values are of the relaxed structure.", "rev-vdW-DF2": -1.97, "r²SCAN+rVV10": -2.21, "optB88-vdW": -2.33, "BEEF-vdW": -1.64}, {"member": "R–PO(OH)₂ → RPO₃H* + H*", "note": "Protons moved as it relaxed. In each cell the molecules have given 1 to the face, where by the equation they give 2. The values are of the relaxed structure.", "rev-vdW-DF2": -2.63, "r²SCAN+rVV10": -2.95, "optB88-vdW": -3.01, "BEEF-vdW": -2.09}, {"member": "R–SH → RS* + H*", "note": "Protons moved as it relaxed. In each cell the molecules have given 1 to the face, where by the equation they give 2. The values are of the relaxed structure.", "rev-vdW-DF2": -1.31, "r²SCAN+rVV10": -1.49, "optB88-vdW": -1.63, "BEEF-vdW": -1.0}], "agreement": {"margin": 0.1, "all methods": {"on_each_member's_sign": {"agree": 3, "disagree": 0}, "on_each_pair's_order": {"agree": 3, "disagree": 0}}, "r²SCAN+rVV10 against rev-vdW-DF2": {"on_each_member's_sign": {"agree": 3, "disagree": 0}, "on_each_pair's_order": {"agree": 3, "disagree": 0}, "mean_difference": -0.247, "mean_absolute_difference_as_percent_of_the_mean_size": 12.5, "mean_absolute_difference_in_changes_between_members_as_percent_of_their_mean_size": 10.6}, "optB88-vdW against rev-vdW-DF2": {"on_each_member's_sign": {"agree": 3, "disagree": 0}, "on_each_pair's_order": {"agree": 3, "disagree": 0}, "mean_difference": -0.353, "mean_absolute_difference_as_percent_of_the_mean_size": 17.9, "mean_absolute_difference_in_changes_between_members_as_percent_of_their_mean_size": 4.5}, "BEEF-vdW against rev-vdW-DF2": {"on_each_member's_sign": {"agree": 3, "disagree": 0}, "on_each_pair's_order": {"agree": 3, "disagree": 0}, "mean_difference": 0.393, "mean_absolute_difference_as_percent_of_the_mean_size": 20.0, "mean_absolute_difference_in_changes_between_members_as_percent_of_their_mean_size": 17.4}}}, {"quantity": "the change of work function, in eV", "methods_and_checks": ["Plane-wave PAW DFT in VASP 6.6.1, at 0 K with no vibrations. rev-vdW-DF2 relaxed the structures, and r²SCAN+rVV10, optB88-vdW and BEEF-vdW are single points on those. These calculations missed our marks against measured monolayers, as their changes of work function are off by 69 to 87%, mostly too negative, and their energies are unchecked. A second, harder search of 55 random layers found a packing over 0.1 eV lower for 3 of them, by up to 0.3 eV (16%). It moved their changes of work function, which depend strongly on the packing, by about 0.14 eV (12%) on average, and by up to 1.6 eV."], "members": [{"member": "R–COOH → RCOO* + H*", "note": "Protons moved as it relaxed. In each cell the molecules have given 1 to the face, where by the equation they give 2. The values are of the relaxed structure.", "rev-vdW-DF2": 0.2, "r²SCAN+rVV10": 0.16, "optB88-vdW": 0.21, "BEEF-vdW": 0.29}, {"member": "R–PO(OH)₂ → RPO₃H* + H*", "note": "Protons moved as it relaxed. In each cell the molecules have given 1 to the face, where by the equation they give 2. The values are of the relaxed structure.", "rev-vdW-DF2": 0.1, "r²SCAN+rVV10": 0.09, "optB88-vdW": 0.11, "BEEF-vdW": 0.18}, {"member": "R–SH → RS* + H*", "note": "Protons moved as it relaxed. In each cell the molecules have given 1 to the face, where by the equation they give 2. The values are of the relaxed structure.", "rev-vdW-DF2": 0.14, "r²SCAN+rVV10": 0.16, "optB88-vdW": 0.14, "BEEF-vdW": 0.22}], "agreement": {"margin": 0.3, "all methods": {"on_each_member's_sign": {"agree": 0, "disagree": 0, "too_close_to_tell": 3}, "on_each_pair's_order": {"agree": 0, "disagree": 0, "too_close_to_tell": 3}}, "r²SCAN+rVV10 against rev-vdW-DF2": {"on_each_member's_sign": {"agree": 0, "disagree": 0, "too_close_to_tell": 3}, "on_each_pair's_order": {"agree": 0, "disagree": 0, "too_close_to_tell": 3}, "mean_difference": -0.01, "mean_absolute_difference_as_percent_of_the_mean_size": null, "mean_absolute_difference_in_changes_between_members_as_percent_of_their_mean_size": null}, "optB88-vdW against rev-vdW-DF2": {"on_each_member's_sign": {"agree": 0, "disagree": 0, "too_close_to_tell": 3}, "on_each_pair's_order": {"agree": 0, "disagree": 0, "too_close_to_tell": 3}, "mean_difference": 0.00667, "mean_absolute_difference_as_percent_of_the_mean_size": null, "mean_absolute_difference_in_changes_between_members_as_percent_of_their_mean_size": null}, "BEEF-vdW against rev-vdW-DF2": {"on_each_member's_sign": {"agree": 0, "disagree": 0, "too_close_to_tell": 3}, "on_each_pair's_order": {"agree": 0, "disagree": 0, "too_close_to_tell": 3}, "mean_difference": 0.0833, "mean_absolute_difference_as_percent_of_the_mean_size": null, "mean_absolute_difference_in_changes_between_members_as_percent_of_their_mean_size": null}}}]}